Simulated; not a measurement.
{"formula": "Nb3PdAg", "space_group": "I4mm", "property": "Bader charges", "method": {"name": "r²SCAN, with Bader's analysis of the density", "program": "our DFT code", "known_error": "In our tests on over 100 crystals, our DFT code's and VASP's mean charges of an element differed by 0.01 e in the median, and by about 0.3 e at most, in perchlorates, where our DFT code's match a calculation with all the electrons."}, "notes": ["Sites are numbered by element in the order of the structure's list, and are given only where an element's atoms differ by 0.05 e or more.", "A Bader charge is not an oxidation state: in a salt it's usually smaller, and in an alloy it also counts how the atoms share the space.", "Our own script averages the atoms' charges, and gives any maximum of the density on a bond between two like atoms of a non-metal or metalloid to those atoms.", "Electrons between the atoms, as in an electride, count as an atom's unless the density has a maximum there."], "structure": {"cell": {"a": 3.335, "c": 15.479}, "sites": [["Nb", "2a", 0, 0, 0], ["Nb", "2a", 0, 0, 0.2011], ["Nb", "2a", 0, 0, 0.5975], ["Pd", "2a", 0, 0, 0.7951], ["Ag", "2a", 0, 0, 0.394]], "relaxed_in": "r²SCAN", "starting_structure": "a guess, made by putting other elements into a known structure and scaling its cell"}, "values": {"mean_charges_e": {"Nb": 0.43, "Pd": -0.8, "Ag": -0.48}, "charges_of_unlike_sites_e": {"Nb1": 0.49, "Nb2": 0.69, "Nb3": 0.1}, "mean_basin_volumes_Å3": {"Nb": 16.5, "Pd": 18.5, "Ag": 18.1}}, "ground_state": {"method": "r²SCAN", "program": "our DFT code", "energy_above_hull_meV_per_atom": 69, "magnetic_order": "none"}, "run_times": {"this_property": ["Our DFT code, r²SCAN single point with Bader charges (5 atoms, 1,125 k-points): 22 s on 4 vCPUs (AMD EPYC)."]}}